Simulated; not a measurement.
{"formula": "Pt3Se4", "space_group": "Fd-3m", "property": "plasma frequency and Fermi velocity", "method": {"name": "r²SCAN", "program": "The DFT code and BoltzTraP2 26.3.1", "known_error": "In our tests on 28 metals, its plasma frequencies missed the measured ones by 13% in the median and were mostly too high, most of all in the magnets Fe and FeSn, at 1.7 and 2.6 times the measured."}, "notes": ["BoltzTraP2 interpolated the bands from 35 irreducible k-points. The sums over the Fermi surface are at 300 K, without spin–orbit coupling. The plasma frequency is Drude's, unscreened. All electrons are taken to have one mean free path λ, which isn't calculated. Correlations that make electrons heavier are left out."], "values": {"plasma_frequency_eV": 2.22, "rms_fermi_velocity_1e5_m_per_s": 3.86, "resistivity_times_mean_free_path_1e-16_ohm_m2": 41.1}, "structure": {"origin_choice": 2, "cell": {"a": 10.526}, "sites": [["Pt", "8a", 0.125, 0.125, 0.125], ["Pt", "16d", 0.5, 0.5, 0.5], ["Se", "32e", 0.2599, 0.2599, 0.2599]], "relaxed_in": "r²SCAN", "starting_structure": "a guess, made by putting other elements into another crystal's structure, and relaxing or resizing it with learned potentials"}, "ground_state": {"method": "r²SCAN", "program": "dft", "energy_above_hull_meV_per_atom": 86, "magnetic_order": "none"}, "notes_on_the_results": {"notes": ["On their own k-mesh, these sums have 0.26 states per eV and atom at the Fermi level.", "The remaining notes are on the crystal's structure and ground state.", "Another structure of this formula, one built by analogy with a form of Pt₃Te₄, in space group R-3m, lies 58 meV per atom below the crystal."]}, "run_times": {"this_property": ["r²SCAN single point with band energies, 2 runs (14 atoms, 6×6×6 k-mesh): 45 s (bands at 20 k-points) and 54 s (bands at 35 k-points) on 4 vCPUs (Intel Xeon).", "r²SCAN single point with band energies (14 atoms, 6×6×6 k-mesh, bands at 320 k-points): 20 s on 16 vCPUs (AMD EPYC).", "BoltzTraP2, band interpolation and Boltzmann transport, 2 runs (14 atoms, 5 bands): 3 s (20 irreducible k-points) and 4 s (35 irreducible k-points) on 4 vCPUs (Intel Xeon).", "Together these used 12 vCPU-minutes."]}}